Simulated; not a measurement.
{"formula": "RbGdP2S6", "space_group": "P-1", "property": "orbital make-up of the electronic states", "method": {"name": "r²SCAN+rVV10, with Löwdin's projections of the states", "program": "our DFT code", "known_error": "In our tests on 61 crystals, our DFT code and VASP agreed within 0.05 eV on a centre and 1 point on a share nine times in ten, but another choice of orbitals often changes a share by 10 to 60% of itself, and typically moves a centre by 0.1 eV, or by 0.3 for an early metal's d and 0.7 for a metal's p."}, "notes": ["Our DFT code projects the states on free atoms' orbitals, made orthogonal by Löwdin's method, and our own script averages over energy, so counts and shares are approximate.", "A shell's centre is the mean energy of the middle 80% of its filled states, over all its element's atoms, and its marks are the means around their 10% and 90% points. Its count includes its share of the bonds, so a formally empty shell has one too.", "r²SCAN puts Gd's filled 4f states about 3 eV too high, and its empty ones too low.", "Energies are from the valence-band top, and states are counted down to −12 eV, or −17 for Rb 4p, Gd 5d, P 3p and S 3p. A shell may have gaps between its marks, so its centre is a mean and needn't be a level. Weight in a distant band can pull a mark far out, and the centre too.", "The shares of the highest filled and the lowest empty state are means over any states that are degenerate with them. Those within 0.3 eV can differ, since a flatter band nearby can outweigh that state.", "The rest of the states lies in shells that aren't named, such as most elements' outer s, or in no orbital, as between the atoms. Most metals' empty p shells aren't projected on, so their neighbours' counts and shares take in part of that weight.", "The d shell of Gd is wide enough to take in part of the neighbours' states, so its weight in the filled states can be too high.", "These states are calculated without spin–orbit coupling, which would split Gd 4f and Rb 4p.", "The remaining notes are on the crystal's structure and ground state.", "The gap in r²SCAN+rVV10 is typically 20 to 30% too narrow, by our tests.", "r²SCAN+rVV10 can choose the wrong magnetic order, or give one to a crystal that really has none."], "caution": "The crystal's structure or ground state is in some doubt; see the notes after the results.", "values": {"filled_shells": {"Rb 4p": {"electrons_per_atom": 6.0, "centre_eV": -9.7, "lower_mark_eV": -9.8, "upper_mark_eV": -9.5}, "Gd 5d": {"electrons_per_atom": 1.7, "centre_eV": null, "lower_mark_eV": null, "upper_mark_eV": -0.9}, "Gd 4f": {"electrons_per_atom": 7.1, "centre_eV": -4.57, "lower_mark_eV": -4.7, "upper_mark_eV": -4.5}, "P 3p": {"electrons_per_atom": 2.9, "centre_eV": null, "lower_mark_eV": null, "upper_mark_eV": -2.8}, "S 3p": {"electrons_per_atom": 4.6, "centre_eV": -2.19, "lower_mark_eV": -5.6, "upper_mark_eV": -0.6}}, "shares_within_0.3_eV_of_the_valence_band_top_percent": {"S 3p": 90, "P 3p": 3, "Gd 5d": 2, "the rest": 5}, "shares_within_0.3_eV_of_the_conduction_band_bottom_percent": {"Gd 4f": 96, "S 3p": 1, "Gd 5d": 1, "the rest": 2}, "shares_of_the_highest_filled_state_percent": {"S 3p": 88, "P 3p": 4, "Gd 5d": 2, "the rest": 6}, "shares_of_the_lowest_empty_state_percent": {"Gd 4f": 88, "S 3p": 3, "Gd 5d": 2, "P 3p": 2, "the rest": 5}, "other_spins_edge_below_the_valence_band_top_eV": 0.01, "other_spins_edge_above_the_conduction_band_bottom_eV": 0.27, "top_and_bottom_have_opposite_spins": true}, "structure": {"cell": {"a": 7.207, "b": 7.301, "c": 9.216, "alpha": 93.41, "beta": 91.95, "gamma": 90.88}, "sites": [["Rb", "2i", 0.0205, 0.0836, 0.2514], ["Gd", "2i", 0.4763, 0.6161, 0.2539], ["P", "2i", 0.1489, 0.5235, 0.9683], ["P", "2i", 0.448, 0.8867, 0.5649], ["S", "2i", 0.1491, 0.4949, 0.7492], ["S", "2i", 0.2232, 0.7725, 0.058], ["S", "2i", 0.2207, 0.7807, 0.4526], ["S", "2i", 0.3188, 0.3326, 0.0525], ["S", "2i", 0.3546, 0.311, 0.4503], ["S", "2i", 0.4203, 0.0048, 0.7654]], "relaxed_in": "r²SCAN+rVV10", "starting_structure": "a guess, made by putting other elements into another crystal's structure, and relaxing or resizing it with learned potentials"}, "ground_state": {"method": "r²SCAN+rVV10", "program": "our DFT code", "energy_above_hull_meV_per_atom": 0, "magnetic_order": "ferromagnetic", "kind_of_order_is_decided_in_this_method": false}, "notes_on_the_results": {"notes": ["Part of Gd 5d lies far down, among the s bands, which pull its lower mark down to −12.0 eV, and can pull its centre too, which comes out at −3.30 eV, so neither is given as a value.", "Part of P 3p lies far down, among the s bands, which pull its lower mark down to −12.8 eV, and can pull its centre too, which comes out at −7.03 eV, so neither is given as a value.", "The highest energy at which Rb 4p holds most of the states is −9.60 eV, with no empty range between that and the next filled states.", "The remaining notes are on the crystal's structure and ground state.", "The magnetic order is undecided, since the lowest states are too close to rank with confidence."]}, "run_times": {"this_property": ["Our DFT code, r²SCAN+rVV10 single point with density of states (20 atoms, 48 k-points, 384-point k-mesh for the density of states, spin-polarised): 3.6 min on 16 vCPUs (Intel Xeon)."]}}